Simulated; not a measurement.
{"series": "Local modes of Fe_Ga–S_N in wurtzite GaN, by charge", "what_changes": "the charge", "about": "These values are gathered from the members' own records, and the series may have further members that aren't given here. A pair of members is compared in the methods that have both. The methods disagree on it if two put it in opposite orders, each by more than any stated margin, and it's otherwise too close to tell if one is within that margin. Signs are counted likewise. A percentage is null where the mean size is within the margin. Agreement between methods doesn't show that they're right.", "quantities": [{"quantity": "the harmonic wavenumber of the highest local vibrational mode of the defect's light atoms and their neighbours, in cm⁻¹", "methods_and_checks": ["Plane-wave PAW DFT in VASP, by finite displacements, in cells of 64 to 224 sites. Each method relaxes the defect itself, on one fixed lattice. A mode counts as local only outside the host's phonon bands, so a defect with none may still vibrate faster than one whose mode lies in a gap between them. Another method's value is for the mode that is highest in r²SCAN, though it may not be that method's own highest. It's r²SCAN's value times their ratio, which may be from a smaller cell or fewer k-points. A small v is a vacancy. For modes of heavier atoms, r²SCAN passed a check against 45 measured lines in semiconductors, with none in an oxide. It found no mode for one. Its harmonic values of the rest were 2.0% off on average and 9% at worst, and its changes between defects in one host were 8% off, with the right sign in 269 of the 270 that were over 3%. HSE06 was about 2% off, and PBEsol and RPBE 3 to 4% too low."], "members": [{"member": "0", "note": "In r²SCAN it lies in the gap between the host's phonon bands, from 342 to 538 cm⁻¹. The light atom with the largest share is S (75%), which is nearest to Ga at 2.23 Å and Ga at 2.23 Å.", "r²SCAN": 417.0, "HSE06": 415.0, "PBEsol": 406.0, "RPBE": 413.0}, {"member": "+1", "note": "In r²SCAN it lies in the gap between the host's phonon bands, from 342 to 538 cm⁻¹. The light atom with the largest share is S (74%), which is nearest to Ga at 2.25 Å and Ga at 2.25 Å.", "r²SCAN": 397.0, "HSE06": 398.0, "PBEsol": 383.0, "RPBE": 392.0}], "agreement": {"margin": 10.0, "all methods": {"on_each_member's_sign": {"agree": 2, "disagree": 0}, "on_each_pair's_order": {"agree": 1, "disagree": 0}}, "HSE06 against r²SCAN": {"on_each_member's_sign": {"agree": 2, "disagree": 0}, "on_each_pair's_order": {"agree": 1, "disagree": 0}, "mean_difference": -0.5, "mean_absolute_difference_as_percent_of_the_mean_size": 0.4, "mean_absolute_difference_in_changes_between_members_as_percent_of_their_mean_size": 15.0}, "PBEsol against r²SCAN": {"on_each_member's_sign": {"agree": 2, "disagree": 0}, "on_each_pair's_order": {"agree": 1, "disagree": 0}, "mean_difference": -12.5, "mean_absolute_difference_as_percent_of_the_mean_size": 3.1, "mean_absolute_difference_in_changes_between_members_as_percent_of_their_mean_size": 15.0}, "RPBE against r²SCAN": {"on_each_member's_sign": {"agree": 2, "disagree": 0}, "on_each_pair's_order": {"agree": 1, "disagree": 0}, "mean_difference": -4.5, "mean_absolute_difference_as_percent_of_the_mean_size": 1.1, "mean_absolute_difference_in_changes_between_members_as_percent_of_their_mean_size": 5.0}}}]}